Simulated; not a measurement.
{"formula": "CaB12C2", "space_group": "Imma", "property": "band gap", "method": {"name": "HSE06, without phonons or spin–orbit coupling, but for the values that name the coupling", "program": "dft", "known_error": "In our tests on 150 semiconductors to which it gave 1 to 4 eV, HSE06 missed the measured gap by 0.3 eV on average, and was up to about 1 eV too narrow in ionic ones."}, "notes": ["HSE06's band edges were sought on its k-mesh, at points where the ground state's bands lie at or near their edges, and where its own levels pointed to a narrower gap. So a place that symmetry doesn't fix is usually taken from those bands, and is only rough.", "Coordinates of k are in the reciprocal axes of the conventional cell."], "structure": {"cell": {"a": 5.6, "b": 10.02, "c": 8.032}, "sites": [["Ca", "4e", 0, 0.25, 0.1419], ["B", "8h", 0, 0.0956, 0.6779], ["B", "8h", 0, 0.1666, 0.4744], ["B", "16j", 0.1625, 0.0582, 0.3405], ["B", "16j", 0.2392, 0.0849, 0.9474], ["C", "8h", 0, 0.1614, 0.8655]], "relaxed_in": "r²SCAN", "starting_structure": "a guess, made by putting other elements into another crystal's structure, and relaxing or resizing it with learned potentials"}, "values": {"band_gap_eV": 2.23, "gap_type": "indirect", "valence_top_at": "near k = (0.1, 1, 0.04)", "conduction_bottom_at": "zone-boundary point k = (0.5, 0, 0.5)", "least_direct_gap_eV": 2.6, "least_direct_gap_at": "zone-boundary point k = (0.5, 0, 0.5)", "band_gap_with_spin_orbit_eV": 2.23}, "ground_state": {"method": "r²SCAN", "program": "dft", "energy_above_hull_meV_per_atom": 4, "band_gap_eV": 1.63, "magnetic_order": "none"}, "notes_on_the_results": {"notes": ["Spin–orbit coupling doesn't change the gap in r²SCAN on this structure, and so is taken not to change HSE06's."]}, "run_times": {"this_property": ["HSE06 single point with band energies (30 atoms, 45 k-points, bands at 6 k-points): 20 s on 16 vCPUs (AMD EPYC).", "r²SCAN+SOC single point with band energies (30 atoms, 45 k-points, with a search for the band edges over many further k-points): 17 s on 16 vCPUs (AMD EPYC).", "Together these used 9.9 vCPU-minutes.", "Of these, the runs added for a study of the band edges with spin–orbit coupling (methods run: r²SCAN+SOC) used 4.5 vCPU-minutes.", "A calculation may also rest on runs that weren't added for it."]}}